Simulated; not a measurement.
{"material": "P-3m1 GeSb₄Te₇(0001) on R-3 ZnTiO₃(0001)", "family": "junctions of semiconductors and insulators", "design": {"substrate": "ZnTiO3", "film": "GeSb4Te7", "fit": 1}, "method": "Our DFT code. r²SCAN+rVV10 with PAW at 480 eV and a dipole correction, on two stoichiometric slabs that meet at one interface, in vacuum. A metal's slab is about 12 Å thick, and another's about 18 to 22 Å, or less in the densest crystals. The learned potential PET-MAD, with D3, thins the strained film, relaxes each slab's far face, and searches the placings of a few stored endings. It moves a magnetic metal, and some other magnets, only as a whole, and those thin as a usual metal does. For up to three pairs of endings, DFT then relaxes up to 6 Å on each side of the interface, with the rest of the film rigid, and the same atoms of each slab alone. The values are those of the pair with the highest work of separation less the cost of its two cuts, which is the potential's less what the bare slabs gain in DFT. Band edges are the unstrained bulk crystals' in HSE06, plus spin–orbit shifts from r²SCAN in VASP where an element is as heavy as Cu (in a magnet, only with Se, Br, Te or I). They are lined up by the atoms' potentials in each slab's middle, and followed to the interface along any field there. Where a metal's carriers enter r²SCAN's own bands, they are read just behind the relaxed atoms. The crystals were relaxed once beforehand in VASP's r²SCAN+rVV10, and PET-MAD ranked their faces.", "check_against_measurements": {"summary": "The valence offsets were compared with published measurements on 103 pairs, whatever face was measured, and the conduction offsets on 40, many of them derived from measured gaps. They were 0.91 and 0.93 eV off (root mean square). Half of the valence offsets were within 0.38 eV, but 19 missed by over 1 eV, and the worst by 3.9 eV. Sorted afterwards, those with a face that is said to be made neutral by a partly filled plane, or with a warning of a field, did no better than predicting no change, and those with a gap of over 6 eV were about 1.2 eV off. The work and the dipole are unchecked. About a fifth of the library was added after this comparison: most of its magnets, ordered alloys and semimetals, every crystal of over 24 atoms, and those with Pr, Nd or a noble gas.", "properties": {"valence offset": {"bar": "missed, with a mean error in a change of 0.92 eV, against a bar of 0.35 and 1.76 for predicting no change", "least_change_taken_as_resolved": "0.95 eV"}, "conduction offset": {"bar": "missed, with a mean error in a change of 0.70 eV, against a bar of 0.35 and 1.42 for predicting no change", "least_change_taken_as_resolved": "0.95 eV"}}}, "known_limit": "Our DFT code often warns that a k-mesh, which is shifted off Γ, lacks the crystal's symmetry. For 107 bulk crystals with that warning, the HSE06 gaps were within 0.1 eV of VASP's. Its effect on the slabs is untested.", "no_result": "The band edges of bulk GeSb₄Te₇ couldn't be calculated, so no DFT was run on the interface. The electrons did not reach self-consistency.", "run_times": ["r²SCAN+rVV10 potentials and edges of a bulk crystal in our DFT code, 2 runs (10 to 12 atoms): 10 to 17 s each on 16 vCPUs (AMD EPYC).", "HSE06 band edges of a bulk crystal in our DFT code, 2 runs (10 to 12 atoms): 10 to 36 s each on 16 vCPUs (AMD EPYC).", "structure search with the learned potential PET-MAD and D3 (168 atoms): 497 s on 16 vCPUs (Intel Xeon)."]}